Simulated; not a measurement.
{"material": "R-3m Bi₂Te₃(0001) on R3m InSe(0001)", "family": "junctions of semiconductors and insulators", "design": {"substrate": "InSe R3m", "film": "Bi2Te3", "fit": 1}, "method": "One abrupt interface between two stoichiometric slabs in vacuum, at 0 K, with the film strained to the substrate. Indices are on the axes of each space group's standard setting. Each crystal was relaxed beforehand in r²SCAN+rVV10 in VASP. The learned potential PET-MAD ranked its faces and endings, and with D3 chose the arrangement, and but for magnetic metals and some other magnets set the film's thinning and inner displacements and each slab's far face, which DFT holds as they are. r²SCAN+rVV10 in our DFT code (PAW, 480 eV, dipole correction) relaxed up to 6 Å on each side of the interface, and the same atoms of each slab alone, for up to three pairs of endings. The values are those of the pair with the highest work of separation less the cost of its two cuts, which is the potential's less what the bare slabs gain in DFT. Band edges are those of the unstrained bulk crystals in HSE06, plus any spin–orbit shift, lined up by the atoms' potentials in each slab's middle, and followed to the interface along any field there. The spin–orbit shifts of Bi₂Te₃ are HSE06's own, on that build. They're how far the whole zone's edges move, against the mean potential, when the coupling is turned on. The spin–orbit shifts of InSe are from r²SCAN in VASP.", "check_against_measurements": {"summary": "The valence offsets were compared with published measurements on 103 pairs, whatever face was measured, and the conduction offsets on 40, many of them derived from measured gaps. They were 0.91 and 0.93 eV off (root mean square). Half of the valence offsets were within 0.38 eV, but 19 missed by over 1 eV, and the worst by 3.9 eV. Sorted afterwards, those with a face that is said to be made neutral by a partly filled plane, or with a warning of a field, did no better than predicting no change, and those with a gap of over 6 eV were about 1.2 eV off. The work and the dipole are unchecked. About a fifth of the library was added after this comparison: most of its magnets, ordered alloys and semimetals, every crystal of over 24 atoms, and those with Pr, Nd or a noble gas.", "properties": {"valence offset": {"bar": "missed, with a mean error in a change of 0.92 eV, against a bar of 0.35 and 1.76 for predicting no change", "least_change_taken_as_resolved": "0.95 eV"}, "conduction offset": {"bar": "missed, with a mean error in a change of 0.70 eV, against a bar of 0.35 and 1.42 for predicting no change", "least_change_taken_as_resolved": "0.95 eV"}}}, "known_limit": "Our DFT code often warns that a k-mesh, which is shifted off Γ, lacks the crystal's symmetry. For 107 bulk crystals with that warning, the HSE06 gaps were within 0.1 eV of VASP's. Its effect on the slabs is untested.", "warnings": ["Nothing tests how far the two crystals would react in time, or whether this interface could be grown. Other faces, endings or oxygen contents can give very different values."], "caution": "Some of these results are doubtful; see the notes after them.", "substrate": {"formula": "InSe", "space_group": "R3m", "lattice_lengths_A": [4.022, 4.022, 25.297], "face": "(0001)", "cells_in_the_ending": 1, "outer_planes_before_relaxing": "Se, In at 1.3 Å", "on_the_relaxed_bare_face": "each element's outermost atom lies at a depth of 0.0 Å for Se and 1.3 Å for In", "hse06_gap_eV": 1.12, "r2scan_rvv10_gap_without_spin_orbit_coupling_eV": 0.8, "spin_orbit_coupling_included": true, "bare_ionisation_energy_eV": 5.68, "bare_electron_affinity_eV": 4.55}, "film": {"formula": "Bi2Te3", "space_group": "R-3m", "lattice_lengths_A": [4.393, 4.393, 31.582], "face": "(0001)", "cells_in_the_ending": 1, "outer_planes_before_relaxing": "Te, Bi at 1.7 Å", "on_the_relaxed_bare_face": "each element's outermost atom lies at a depth of 0.0 Å for Te and 1.6 Å for Bi", "note": "The lattice lengths are the unstrained crystal's, and the bare levels the strained film's.", "hse06_gap_eV": 0.08, "r2scan_rvv10_gap_without_spin_orbit_coupling_eV": 0.72, "spin_orbit_coupling_included": true, "bare_ionisation_energy_eV": 5.45, "bare_electron_affinity_eV": 5.37}, "fit": "7 cells of Bi₂Te₃(0001) on 9 of InSe(0001), with [1-540] along [1-210], in 126.1 Å² and 213 atoms; the film is strained by +3.8% and +3.8% in the plane and −5.1% along its normal", "values": {"valence_offset_eV": 0.22, "conduction_offset_eV": -0.83, "work_of_separation_J_per_m2": 0.2, "shortest_distance_across_A": 3.59, "interface_dipole_eV": -0.01, "alignment": "straddling (type I), with the lower conduction edge in Bi₂Te₃ and the higher valence edge in Bi₂Te₃"}, "standard_errors": {}, "definitions": {"valence_offset_eV": "The film's valence edge less the substrate's.", "conduction_offset_eV": "The film's conduction edge less the substrate's.", "work_of_separation_J_per_m2": "The energy to part the interface into two relaxed slabs, with the film still strained.", "shortest_distance_across_A": "The shortest distance between an atom of the substrate and one of the film.", "interface_dipole_eV": "How far joining raises the film's levels against the substrate's, from where a common vacuum level puts them."}, "search": ["the learned potential PET-MAD, with D3's dispersion, relaxed 32 placings, and has a work of separation of 0.21 J/m² for this one", "InSe ends, before relaxing and in one cell of its face, in Se, In at 1.3 Å", "Bi₂Te₃ ends, before relaxing and in one cell of its face, in Te, Bi at 1.7 Å"], "other_endings": [], "bonding": "shortest distance across 3.59 Å (Te–Se, the film's atom first); contacts within 1.17 times their covalent radii and 0.7 Å of both atoms' shortest: none", "structure": {"cell_A": [[12.066, 0.0, 0.0], [-6.033, 10.449, 0.0], [0.0, 0.0, 67.2]], "symbols": "Se In In Se Se In In Se Se In In Se Se In In Se Se In In Se Se In In Se Se In In Se Se In In Se Se In In Se Se In In Se Se In In Se Se In In Se Se In In Se Se In In Se Se In In Se Se In In Se Se In In Se Se In In Se Se In In Se Se In In Se Se In In Se Se In In Se Se In In Se Se In In Se Se In In Se Se In In Se Se In In Se Te Bi Te Bi Te Te Bi Te Bi Te Te Bi Te Bi Te Te Bi Te Bi Te Te Bi Te Bi Te Te Bi Te Bi Te Te Bi Te Bi Te Te Bi Te Bi Te Te Bi Te Bi Te Te Bi Te Bi Te Te Bi Te Bi Te Te Bi Te Bi Te Te Bi Te Bi Te Te Bi Te Bi Te Te Bi Te Bi Te Te Bi Te Bi Te Te Bi Te Bi Te Te Bi Te Bi Te Te Bi Te Bi Te Te Bi Te Bi Te Te Bi Te Bi Te", "substrate_atoms": 108, "positions_from_the_learned_potential_A": [[2.02, 3.49, 7.21], [0.0, 2.33, 8.48], [-0.0, 2.32, 11.28], [4.02, 0.0, 12.55], [-0.0, 2.32, 15.66], [2.01, 1.16, 16.92], [2.01, 1.16, 19.71], [0.0, 2.32, 20.98], [2.01, 1.16, 24.09], [6.03, 10.45, 25.36], [10.03, 3.47, 28.16], [1.99, 1.16, 29.45], [0.0, 6.97, 7.21], [-2.01, 5.81, 8.48], [-2.01, 5.81, 11.28], [2.01, 3.48, 12.55], [-2.01, 5.81, 15.66], [0.0, 4.64, 16.92], [0.0, 4.64, 19.71], [-2.01, 5.81, 20.98], [-0.0, 4.64, 24.09], [10.05, 3.48, 25.36], [-3.99, 6.95, 28.17], [-0.03, 4.68, 29.38], [4.03, 0.01, 7.21], [-4.02, 9.29, 8.48], [-4.02, 9.29, 11.28], [0.0, 6.97, 12.55], [-4.02, 9.29, 15.66], [-2.01, 8.13, 16.92], [-2.01, 8.13, 19.71], [-4.02, 9.29, 20.98], [-2.01, 8.13, 24.09], [-4.02, 6.97, 25.36], [6.03, 10.42, 28.17], [-1.98, 8.15, 29.43], [6.04, 3.49, 7.21], [4.03, 2.33, 8.48], [4.02, 2.32, 11.28], [8.04, 0.0, 12.55], [4.02, 2.32, 15.66], [6.03, 1.16, 16.92], [6.03, 1.16, 19.71], [4.02, 2.32, 20.98], [6.03, 1.16, 24.09], [4.02, 0.0, 25.36], [1.96, 3.46, 28.13], [6.05, 1.15, 29.46], [4.03, 6.97, 7.21], [2.02, 5.81, 8.48], [2.01, 5.81, 11.28], [6.03, 3.48, 12.55], [2.01, 5.81, 15.66], [4.02, 4.64, 16.92], [4.02, 4.64, 19.71], [2.01, 5.81, 20.98], [4.02, 4.64, 24.09], [2.01, 3.48, 25.35], [0.0, 7.0, 28.12], [3.98, 4.61, 29.38], [8.05, 0.01, 7.21], [0.0, 9.29, 8.48], [0.0, 9.29, 11.28], [4.02, 6.97, 12.55], [-0.0, 9.29, 15.66], [2.01, 8.13, 16.92], [2.01, 8.13, 19.71], [0.0, 9.29, 20.98], [2.01, 8.13, 24.09], [-0.0, 6.97, 25.34], [4.02, 0.02, 28.17], [2.06, 8.11, 29.36], [-2.01, 3.49, 7.21], [8.05, 2.33, 8.48], [8.04, 2.32, 11.28], [12.07, 0.0, 12.55], [8.04, 2.32, 15.66], [10.06, 1.16, 16.92], [10.06, 1.16, 19.71], [8.04, 2.32, 20.98], [10.06, 1.16, 24.09], [8.04, 0.0, 25.36], [6.04, 3.46, 28.17], [10.07, 1.15, 29.45], [-4.02, 6.97, 7.21], [6.04, 5.81, 8.48], [6.03, 5.81, 11.28], [10.06, 3.48, 12.55], [6.03, 5.81, 15.66], [8.04, 4.64, 16.92], [8.04, 4.64, 19.71], [6.03, 5.81, 20.98], [8.04, 4.64, 24.09], [6.03, 3.48, 25.36], [4.06, 6.93, 28.12], [8.03, 4.64, 29.47], [0.0, 0.01, 7.21], [4.03, 9.29, 8.48], [4.02, 9.29, 11.28], [8.04, 6.97, 12.55], [4.02, 9.29, 15.66], [6.03, 8.13, 16.92], [6.03, 8.13, 19.71], [4.02, 9.29, 20.98], [6.03, 8.13, 24.09], [4.03, 6.96, 25.34], [8.06, 0.02, 28.15], [6.05, 8.08, 29.43], [-3.83, 9.25, 59.99], [6.51, 7.26, 58.37], [-2.97, 6.76, 56.37], [-3.83, 9.24, 54.42], [6.51, 7.25, 52.79], [-2.97, 6.75, 49.95], [7.37, 4.76, 48.33], [6.51, 7.25, 46.38], [-2.97, 6.75, 44.43], [7.37, 4.76, 42.8], [6.51, 7.25, 39.97], [-2.97, 6.75, 38.34], [-3.83, 9.24, 36.44], [6.52, 7.28, 34.42], [-2.98, 6.75, 32.78], [3.93, 7.76, 59.99], [2.2, 5.76, 58.37], [4.79, 5.26, 56.37], [3.93, 7.75, 54.42], [2.2, 5.76, 52.79], [4.79, 5.26, 49.95], [3.06, 3.27, 48.33], [2.2, 5.76, 46.38], [4.79, 5.26, 44.43], [3.07, 3.27, 42.8], [2.2, 5.76, 39.97], [4.79, 5.26, 38.34], [3.92, 7.76, 36.39], [2.21, 5.76, 34.41], [4.84, 5.31, 32.81], [7.37, 4.77, 59.99], [5.65, 2.78, 58.37], [8.24, 2.28, 56.37], [7.38, 4.76, 54.42], [5.65, 2.77, 52.79], [8.24, 2.27, 49.95], [6.51, 0.28, 48.33], [5.65, 2.77, 46.38], [8.24, 2.28, 44.43], [6.51, 0.28, 42.8], [5.65, 2.77, 39.97], [8.23, 2.27, 38.34], [7.39, 4.76, 36.38], [5.66, 2.77, 34.39], [8.23, 2.28, 32.74], [-0.38, 6.26, 59.99], [-2.11, 4.27, 58.37], [0.48, 3.77, 56.37], [-0.38, 6.26, 54.42], [-2.11, 4.26, 52.79], [0.48, 3.77, 49.95], [10.82, 1.78, 48.33], [-2.11, 4.26, 46.38], [0.48, 3.77, 44.43], [10.82, 1.78, 42.8], [-2.11, 4.27, 39.97], [0.48, 3.77, 38.34], [-0.38, 6.24, 36.38], [-2.11, 4.26, 34.38], [0.52, 3.72, 32.81], [3.06, 3.28, 59.99], [1.34, 1.29, 58.37], [3.93, 0.79, 56.37], [3.07, 3.27, 54.42], [1.34, 1.28, 52.79], [3.93, 0.78, 49.95], [-3.83, 9.24, 48.33], [1.34, 1.28, 46.38], [3.93, 0.78, 44.43], [-3.83, 9.24, 42.8], [1.34, 1.28, 39.97], [3.93, 0.78, 38.34], [3.08, 3.28, 36.39], [1.36, 1.27, 34.42], [3.93, 0.78, 32.78], [6.51, 0.29, 59.99], [-1.25, 8.75, 58.37], [1.34, 8.25, 56.37], [6.51, 0.29, 54.42], [-1.24, 8.74, 52.79], [1.34, 8.25, 49.95], [-0.38, 6.26, 48.33], [-1.24, 8.74, 46.38], [1.34, 8.25, 44.43], [-0.38, 6.26, 42.8], [-1.25, 8.74, 39.97], [1.34, 8.25, 38.34], [6.51, 0.3, 36.39], [-1.27, 8.74, 34.42], [1.29, 8.26, 32.83], [10.82, 1.78, 59.99], [3.06, 10.24, 58.37], [5.65, 9.74, 56.37], [10.82, 1.78, 54.42], [3.07, 10.24, 52.79], [5.65, 9.74, 49.95], [3.93, 7.75, 48.33], [3.06, 10.24, 46.38], [5.65, 9.74, 44.43], [3.93, 7.75, 42.8], [3.06, 10.24, 39.97], [5.65, 9.74, 38.34], [10.81, 1.78, 36.39], [3.06, 10.26, 34.39], [5.65, 9.77, 32.79]], "relaxed_positions_A": [[2.02, 3.49, 7.21], [0.0, 2.33, 8.48], [0.0, 2.32, 11.28], [4.02, 0.0, 12.55], [0.0, 2.32, 15.66], [2.01, 1.16, 16.92], [2.01, 1.16, 19.71], [0.0, 2.32, 20.98], [2.01, 1.16, 24.09], [6.03, 10.45, 25.36], [10.03, 3.48, 28.15], [1.99, 1.16, 29.43], [0.0, 6.97, 7.21], [-2.01, 5.81, 8.48], [-2.01, 5.81, 11.28], [2.01, 3.48, 12.55], [-2.01, 5.81, 15.66], [0.0, 4.64, 16.92], [0.0, 4.64, 19.71], [-2.01, 5.81, 20.98], [0.0, 4.64, 24.09], [10.05, 3.48, 25.36], [-4.0, 6.96, 28.15], [-0.02, 4.68, 29.37], [4.03, 0.01, 7.21], [-4.02, 9.29, 8.48], [-4.02, 9.29, 11.28], [0.0, 6.97, 12.55], [-4.02, 9.29, 15.66], [-2.01, 8.13, 16.92], [-2.01, 8.13, 19.71], [-4.02, 9.29, 20.98], [-2.01, 8.13, 24.09], [-4.02, 6.96, 25.36], [6.03, 10.43, 28.15], [-1.99, 8.15, 29.41], [6.04, 3.49, 7.21], [4.03, 2.33, 8.48], [4.02, 2.32, 11.28], [8.04, 0.0, 12.55], [4.02, 2.32, 15.66], [6.03, 1.16, 16.92], [6.03, 1.16, 19.71], [4.02, 2.32, 20.98], [6.03, 1.16, 24.09], [4.02, 0.0, 25.36], [1.97, 3.46, 28.12], [6.04, 1.15, 29.44], [4.03, 6.97, 7.21], [2.02, 5.81, 8.48], [2.01, 5.81, 11.28], [6.03, 3.48, 12.55], [2.01, 5.81, 15.66], [4.02, 4.64, 16.92], [4.02, 4.64, 19.71], [2.01, 5.81, 20.98], [4.02, 4.64, 24.09], [2.01, 3.48, 25.34], [-0.0, 7.0, 28.11], [3.99, 4.61, 29.37], [8.05, 0.01, 7.21], [0.0, 9.29, 8.48], [0.0, 9.29, 11.28], [4.02, 6.97, 12.55], [0.0, 9.29, 15.66], [2.01, 8.13, 16.92], [2.01, 8.13, 19.71], [0.0, 9.29, 20.98], [2.01, 8.13, 24.09], [-0.0, 6.97, 25.34], [4.02, 0.02, 28.15], [2.05, 8.12, 29.34], [-2.01, 3.49, 7.21], [8.05, 2.33, 8.48], [8.04, 2.32, 11.28], [12.07, 0.0, 12.55], [8.04, 2.32, 15.66], [10.06, 1.16, 16.92], [10.06, 1.16, 19.71], [8.04, 2.32, 20.98], [10.06, 1.16, 24.09], [8.04, 0.0, 25.35], [6.04, 3.47, 28.15], [10.07, 1.16, 29.43], [-4.02, 6.97, 7.21], [6.04, 5.81, 8.48], [6.03, 5.81, 11.28], [10.06, 3.48, 12.55], [6.03, 5.81, 15.66], [8.04, 4.64, 16.92], [8.04, 4.64, 19.71], [6.03, 5.81, 20.98], [8.04, 4.64, 24.09], [6.04, 3.48, 25.36], [4.05, 6.94, 28.11], [8.03, 4.64, 29.44], [0.0, 0.01, 7.21], [4.03, 9.29, 8.48], [4.02, 9.29, 11.28], [8.04, 6.97, 12.55], [4.02, 9.29, 15.66], [6.03, 8.13, 16.92], [6.03, 8.13, 19.71], [4.02, 9.29, 20.98], [6.03, 8.13, 24.09], [4.03, 6.96, 25.34], [8.06, 0.02, 28.14], [6.04, 8.09, 29.41], [-3.83, 9.25, 60.04], [6.51, 7.26, 58.41], [-2.97, 6.76, 56.42], [-3.83, 9.25, 54.46], [6.51, 7.25, 52.84], [-2.97, 6.76, 50.0], [7.37, 4.77, 48.37], [6.51, 7.25, 46.43], [-2.97, 6.76, 44.48], [7.38, 4.77, 42.85], [6.51, 7.25, 40.01], [-2.97, 6.76, 38.39], [-3.83, 9.24, 36.45], [6.52, 7.27, 34.45], [-2.97, 6.75, 32.81], [3.93, 7.76, 60.04], [2.2, 5.77, 58.41], [4.79, 5.27, 56.42], [3.93, 7.75, 54.46], [2.21, 5.76, 52.84], [4.79, 5.26, 50.0], [3.07, 3.27, 48.37], [2.21, 5.76, 46.43], [4.79, 5.26, 44.48], [3.07, 3.27, 42.85], [2.2, 5.76, 40.01], [4.79, 5.26, 38.39], [3.92, 7.76, 36.41], [2.21, 5.76, 34.46], [4.82, 5.3, 32.83], [7.37, 4.77, 60.04], [5.65, 2.78, 58.41], [8.24, 2.28, 56.42], [7.38, 4.77, 54.46], [5.65, 2.78, 52.84], [8.24, 2.28, 50.0], [6.51, 0.29, 48.37], [5.65, 2.78, 46.43], [8.24, 2.28, 44.48], [6.51, 0.29, 42.85], [5.65, 2.78, 40.01], [8.24, 2.28, 38.39], [7.39, 4.76, 36.4], [5.66, 2.77, 34.43], [8.23, 2.28, 32.78], [-0.38, 6.27, 60.04], [-2.11, 4.27, 58.41], [0.48, 3.78, 56.42], [-0.38, 6.26, 54.46], [-2.1, 4.27, 52.84], [0.48, 3.77, 50.0], [10.82, 1.78, 48.37], [-2.1, 4.27, 46.43], [0.48, 3.77, 44.48], [10.82, 1.78, 42.85], [-2.1, 4.27, 40.01], [0.48, 3.77, 38.39], [-0.38, 6.25, 36.4], [-2.11, 4.26, 34.43], [0.51, 3.73, 32.84], [3.07, 3.28, 60.04], [1.34, 1.29, 58.41], [3.93, 0.79, 56.42], [3.07, 3.27, 54.46], [1.34, 1.28, 52.84], [3.93, 0.79, 50.0], [-3.83, 9.24, 48.37], [1.34, 1.28, 46.43], [3.93, 0.79, 44.48], [-3.83, 9.24, 42.85], [1.34, 1.28, 40.01], [3.93, 0.79, 38.39], [3.08, 3.28, 36.41], [1.35, 1.27, 34.45], [3.92, 0.78, 32.8], [6.51, 0.29, 60.04], [-1.24, 8.75, 58.41], [1.34, 8.25, 56.42], [6.52, 0.29, 54.46], [-1.24, 8.75, 52.84], [1.34, 8.25, 50.0], [-0.38, 6.26, 48.37], [-1.24, 8.75, 46.43], [1.34, 8.25, 44.48], [-0.38, 6.26, 42.85], [-1.24, 8.75, 40.01], [1.34, 8.25, 38.39], [6.51, 0.3, 36.4], [-1.26, 8.75, 34.45], [1.3, 8.25, 32.85], [10.82, 1.79, 60.04], [3.06, 10.25, 58.41], [5.65, 9.75, 56.42], [10.82, 1.78, 54.46], [3.07, 10.24, 52.84], [5.65, 9.74, 50.0], [3.93, 7.75, 48.37], [3.07, 10.24, 46.43], [5.65, 9.74, 44.48], [3.93, 7.75, 42.85], [3.07, 10.24, 40.01], [5.65, 9.74, 38.39], [10.81, 1.78, 36.41], [3.06, 10.25, 34.44], [5.65, 9.76, 32.81]], "largest_force_eV_per_A": 0.029}, "notes_on_the_results": {"warnings": ["Spin–orbit coupling may close or invert Bi₂Te₃'s gap, so its edges may be out by a few tenths of an eV.", "The comparison with measurements had no search of the whole zone, and took every spin–orbit shift from r²SCAN, so it doesn't test how the edges of Bi₂Te₃ are found here."]}, "run_times": ["structure search with the learned potential PET-MAD and D3 (213 atoms): 147 s on 16 vCPUs (Intel Xeon).", "r²SCAN+rVV10 potentials and edges of a bulk crystal in our DFT code, 2 runs (4 to 5 atoms): 7 to 8 s each on 16 vCPUs (AMD EPYC, Intel Xeon).", "HSE06 band edges of a bulk crystal in our DFT code, 2 runs (4 to 5 atoms): 10 to 13 s each on 16 vCPUs (AMD EPYC).", "r²SCAN+rVV10 relaxation of a slab in our DFT code, 3 runs (105 to 213 atoms): 81 to 827 s each on 16 vCPUs (AMD EPYC).", "r²SCAN+rVV10 single point of a slab in our DFT code, 3 runs (105 to 213 atoms): 100 to 433 s each on 16 vCPUs (AMD EPYC, Intel Xeon).", "HSE06 band edges of InSe, at listed points and over the zone, in our DFT code (4 atoms): 20 s on 16 vCPUs (AMD EPYC).", "HSE06 band edges of Bi₂Te₃, at listed points and over the zone, in our DFT code (5 atoms): 14 s on 16 vCPUs (AMD EPYC).", "HSE06 band edges of Bi₂Te₃ over the zone, without and with spin–orbit coupling, each started from r²SCAN, in our DFT code (5 atoms): 174 s on 16 vCPUs (Intel Xeon)."]}